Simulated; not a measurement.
{"reaction": "Ti(N(CH3)2)4 + (CH3)3CNH2 → Ti((CH3)3CNH)(N(CH3)2)3 + HN(CH3)2", "what": "Protolysis in the gas: the (CH3)3CNH of (CH3)3CNH2 takes the place of N(CH3)2 on Ti, and that leaves with its H.", "about": "One reaction of two uncharged molecules in the gas. The first is a precursor for atomic layer or chemical vapour deposition, a fragment of one or the product of its earlier exchanges, and the other a co-reactant, etchant, by-product or radical that it may meet. Such reactions run where doses overlap, and are only analogues of those on a surface. The reaction was listed by rule, so the same pair may react faster in another way, and its molecules may never have been made. Each is taken as a monomer, though some, such as BH3 and many of Al's, dimerise. Formulas show which atoms are joined, and no multiple bonds.", "method": {"program": "PySCF 2.15.1, in Gaussian basis sets with density fitting. Elements beyond Kr have scalar-relativistic core potentials, and lighter ones no relativity.", "search": "The learned potential OrbMol-v2 searched each molecule's shapes, conformers and spins. It sought the path from random guesses with the bonds half made, and by drawing the free molecules together, and followed each saddle down on both sides. Isomers of one complex are taken to interconvert freely.", "structures": "The lowest few forms of each molecule and the lowest path's saddles were relaxed in ωB97X-D3(BJ), in def2-TZVP with def2-SVP on C and H. So were that path's intermediates, and the reactants' complex and the deepest one where the potential binds them by over 34 kJ/mol, in one whole spin. That functional also gave the harmonic vibrations (by finite differences), the dipoles, the Mayer bond orders and the Hirshfeld charges, whose free atoms are spherical, spin-restricted Hartree–Fock ones.", "energies": "Single points on those structures in def2-TZVPD, with no counterpoise correction. ωB97M-V is the main method, and each molecule has the spin that is lowest in it. Open shells are unrestricted, and so is a singlet saddle, pair's complex or molecule with a partly filled d shell, where ωB97X-D3(BJ) finds that lower. Those states were tested for stability only in that functional, from which the others start. The d⁰ molecules of Cr, Ru and Os were tested too, unless a doubt says otherwise, but are taken as open shells only where all four functionals prefer that by 8 kJ/mol or more, since exact exchange favours it. Other singlet molecules are restricted and untested. r²SCAN has no exact exchange, and usually puts barriers too low. Spin–orbit coupling is left out, but for the levels of free O, OH and halogen atoms, which are from separate first-order PBE0 runs in our DFT code.", "thermal_terms": "Ideal gases at 1 bar, of rigid rotors with unscaled harmonic vibrations, each in one conformer. The entropy of modes under about 100 cm⁻¹ is damped by Grimme's formula. All the methods share these terms.", "rates": "Transition-state theory from the free reactants over each saddle, with Eckart's tunnelling. That is in series with their meeting, as hard spheres 5 Å across, and with the products' parting, by detailed balance with such a meeting (or for a single product, with its falling apart at kT/h). They're forward rates, in the limit of high pressure, with any complex in a steady state. An error of 10 kJ/mol changes one eightfold at 300 °C. The shared entropies' error can be tenfold too, and isn't in the spread."}, "known_errors": ["Against measurements on small molecules, ωB97M-V missed three of our five marks. Its reaction enthalpies are off by 7 kJ/mol on average (8%) in 27 cases with no transition metal, which passed, and by 20 (24%) in 14 with one, which missed. Its 16 rates of abstraction are off threefold on average, which passed. Its 12 other rates are off twentyfold, and their changes between like cases by 106%, which missed. The worst are its only two of transition metals: Ti(NMe2)4 with NH3 is ten million times too slow, for no known reason, and Fe(CO)4 with H2, which changes spin, 20,000 times too fast. Its 20 activation energies are off by 7 kJ/mol (42%), which missed. In that order CCSD(T), which lacks that Ti case, is off by 6%, 16%, elevenfold, eightfold and 21%. Four more cases have no calculated rate. Nearly all the rates are of silanes and germanes, and none is of Mo, W, Ru, Rh or Ir, nor of an exchange between centres, a silylation, an addition to an oxo or a transfer of O.", "In 47 random cases with a rate, most of them small, a separate search from other random starts gave one over ten times higher in 1 (2%), by 300,000 times, and over ten times lower in 2.", "DFT refines only the potential's lowest saddle for a stage, unless that fails. "], "molecules": {"Ti(N(CH3)2)4": {"spin": "singlet", "reacting_bonds": ["Ti–N 1.90 Å, order 0.96"], "dipole_D": 0.0, "symmetry_number": 2}, "(CH3)3CNH2": {"spin": "singlet", "reacting_bonds": ["H–N 1.02 Å, order 0.99"], "dipole_D": 1.29, "symmetry_number": 1}, "Ti((CH3)3CNH)(N(CH3)2)3": {"spin": "singlet", "reacting_bonds": ["Ti–N 1.91 Å, order 1.03"], "dipole_D": 0.19, "symmetry_number": 1}, "HN(CH3)2": {"spin": "singlet", "reacting_bonds": ["H–N 1.01 Å, order 0.98"], "dipole_D": 1.07, "symmetry_number": 1}}, "reaction_enthalpy_at_298_K_kJ_mol": {"ωB97M-V": 2.4, "PW6B95-D3(BJ)": 1.4, "PBE0-D3(BJ)": 4.6, "r²SCAN-D4": 6.0, "range": "4.6 kJ/mol, of values near zero", "signs": "too near zero to tell"}, "of_which_zero_point_kJ_mol": 1.1, "reaction_entropy_at_298_K_J_mol_K": -7.0, "ωB97M-V_reaction_free_energy_at_1_bar_kJ_mol": {"100 °C": 5.1, "200 °C": 5.9, "300 °C": 6.8, "400 °C": 7.7}, "paths": [{"whole_spin": "singlet", "tries": 224, "path": "The lowest found. A lower one may exist.", "stages": [{"saddle_between": "the reactants' complex and the products' complex, by descents on the potential, whose saddle is like this one", "imaginary_mode_cm-1": "1232i", "enthalpy_over_the_free_reactants_at_298_K_kJ_mol": {"ωB97M-V": 46.9, "PW6B95-D3(BJ)": 50.5, "PBE0-D3(BJ)": 42.2, "r²SCAN-D4": 42.1, "range": "8.4 kJ/mol, 18% of their mean size", "signs": "agree"}, "of_which_zero_point_kJ_mol": -2.0, "entropy_at_298_K_J_mol_K": -208.2, "parting": ["Ti–N 2.18 Å, order 0.55", "H–N 1.32 Å, order 0.41"], "forming": ["Ti–N 2.21 Å, order 0.54", "H–N 1.25 Å, order 0.48"], "other_bonds_between_the_two": ["Ti–H 2.17 Å, order 0.12"], "charge_on_the_first_reactants_atoms_e": 0.03, "structure_Å": "Ti 0.00 0.00 0.00; C 2.66 -0.51 0.95; H 3.31 -1.40 0.86; H 2.81 0.10 0.04; H 3.03 0.08 1.81; N 1.27 -0.86 1.11; C 1.02 -1.63 2.31; H -0.04 -1.88 2.40; H 1.60 -2.58 2.31; H 1.32 -1.07 3.22; C -0.99 1.16 -2.76; H -1.03 0.93 -3.84; H -0.97 2.26 -2.66; H -1.92 0.80 -2.30; N 0.15 0.52 -2.11; C 1.42 0.82 -2.73; H 1.42 0.57 -3.81; H 2.22 0.23 -2.26; H 1.70 1.89 -2.64; C 0.72 2.10 1.83; H 0.69 1.18 2.43; H -0.06 2.78 2.23; H 1.70 2.59 2.01; N 0.51 1.82 0.42; C 0.53 3.06 -0.31; H -0.27 3.75 0.02; H 0.40 2.89 -1.39; H 1.49 3.60 -0.17; C -2.41 -1.18 1.17; H -1.79 -2.06 0.99; H -2.67 -1.16 2.25; H -3.36 -1.32 0.61; N -1.73 0.04 0.77; C -2.52 1.21 1.07; H -3.50 1.18 0.56; H -2.00 2.12 0.74; H -2.72 1.30 2.16; C -0.10 -3.96 -0.35; H -1.17 -4.13 -0.16; H 0.35 -3.53 0.56; H 0.37 -4.95 -0.53; C 0.10 -3.02 -1.55; C -0.52 -3.66 -2.80; H -0.38 -3.00 -3.67; H -0.06 -4.64 -3.03; H -1.60 -3.81 -2.66; C 1.60 -2.81 -1.78; H 1.77 -2.17 -2.66; H 2.12 -3.77 -1.96; H 2.06 -2.33 -0.90; N -0.52 -1.72 -1.30; H -1.53 -1.82 -1.34; H -0.14 -0.70 -2.05"}], "lowest_complexes_found": [{"what": "the products' complex", "enthalpy_over_the_free_reactants_at_298_K_kJ_mol": {"ωB97M-V": -31.6, "PW6B95-D3(BJ)": -28.4, "PBE0-D3(BJ)": -22.5, "r²SCAN-D4": -23.5, "range": "9.1 kJ/mol, 34% of their mean size", "signs": "agree"}, "entropy_at_298_K_J_mol_K": -204.2, "parting": ["Ti–N 2.51 Å, order 0.23", "H–N 3.03 Å, order 0.00"], "forming": ["Ti–N 1.92 Å, order 0.98", "H–N 1.01 Å, order 0.94"], "charge_on_the_first_reactants_atoms_e": 0.05}]}], "rates": {"°C": [100, 200, 300, 400], "log10_rate_constant_cm3_per_molecule_and_s": {"ωB97M-V": [-23.4, -21.9, -20.9, -20.2], "PW6B95-D3(BJ)": [-23.9, -22.3, -21.2, -20.4], "PBE0-D3(BJ)": [-22.7, -21.4, -20.5, -19.8], "r²SCAN-D4": [-22.7, -21.4, -20.5, -19.8], "range": [1.2, 0.9, 0.7, 0.6]}, "ωB97M-V_log10_chance_per_collision": [-13.8, -12.5, -11.5, -10.8], "ωB97M-V_limited_at_300_°C_by": "a saddle", "ωB97M-V_tunnelling_factor_at_the_highest_saddle": [2.9, 1.9, 1.6, 1.4]}, "run_times": ["search over shapes, conformers and spins, with the learned potential OrbMol-v2, 2 runs (37 to 43 atoms): 112 to 344 s each on 16 vCPUs (AMD EPYC, Intel Xeon).", "ωB97X-D3(BJ) relaxations and vibrations, and single points in four functionals, in PySCF (37 atoms): 5,897 s on 16 vCPUs (Intel Xeon).", "search over shapes, conformers and spins, with the learned potential OrbMol-v2, 2 runs (10 to 16 atoms): 25 to 31 s each on 4 vCPUs (AMD EPYC).", "ωB97X-D3(BJ) relaxations and vibrations, and single points in four functionals, in PySCF, 2 runs (10 to 16 atoms): 95 to 340 s each on 4 vCPUs (AMD EPYC).", "ωB97X-D3(BJ) relaxations and vibrations, and single points in four functionals, in PySCF (43 atoms): 6,558 s on 32 vCPUs (AMD EPYC).", "search for a reaction's path, with the learned potential OrbMol-v2 (53 atoms): 4,811 s on 16 vCPUs (AMD EPYC).", "ωB97X-D3(BJ) saddle search and vibrations, and single points in four functionals, in PySCF (53 atoms): 24,670 s on 32 vCPUs (AMD EPYC).", "ωB97X-D3(BJ) relaxation of a complex, its vibrations, and single points in four functionals, in PySCF (53 atoms): 15,323 s on 32 vCPUs (AMD EPYC).", "search for a reaction's path, with the learned potential OrbMol-v2 (53 atoms): 3,463 s on 32 vCPUs (AMD EPYC)."]}